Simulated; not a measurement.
{"property": "local vibrational modes of a defect", "host": "α-Al₂O₃", "formula": "Al2O3", "defect": "C on a site of O paired with C on a site of O", "symbol": "C_O–C_O", "charge": "0", "space_group_of_the_host": "R-3c", "series": ["Local modes of C on a site of O paired with another defect, in α-Al₂O₃", "Local modes of C_O–C_O in α-Al₂O₃, by charge", "Local modes of C_O–C_O(0) across hosts"], "method": "Every value is calculated by DFT, and not measured, in the plane-wave PAW program VASP 6.6.1, and is in the meta-GGA r²SCAN unless it's under another method's name. The cell has 80 sites, on the lattice of r²SCAN in our DFT code, with one mean-value k-point, a cutoff of 500 eV and the PAW files Al, C_GW_new and O_GW_new. Each run began with a rough one in PBEsol. The form and spin that it starts from were the lowest at this charge in HSE06, in a search of many sites, shapes and spins in our DFT code, on an earlier build, in which this charge is stable for some Fermi levels. That leaves out states whose carrier spreads into the host's bands. Such a search misses a lower form in about 4% of cases. r²SCAN relaxed that start, and moved each light atom (C#2 and C#1) by ±0.02 Å along three axes. The other force constants began as the perfect supercell's in r²SCAN, with guessed springs for new bonds. Those that a local mode needs were then calculated, by further moves along it, until at least 95% of it lay along calculated moves. That analysis is by our own code. To compare methods, the screened hybrid HSE06 and the GGAs PBEsol and RPBE were each set to relax the defect in that cell, and to move it there along the highest of those modes, up to three (only the highest of a degenerate set), allowing for a small change in their shape. All keep that one lattice. Each method's own would change its values. There is no dispersion term, spin–orbit coupling, temperature or zero-point expansion of the lattice.", "lab_check": "For modes of heavier atoms, r²SCAN passed a check against 45 measured lines in semiconductors, with none in an oxide. It found no mode for one. Its harmonic values of the rest were 2.0% off on average and 9% at worst, and its changes between defects in one host were 8% off, with the right sign in 269 of the 270 that were over 3%. HSE06 was about 2% off, and PBEsol and RPBE 3 to 4% too low. Over both H and heavier atoms, 45 isotope shifts were 4.6% off. Most of the measured lines were read in abstracts, reviews and tables, and no mode in a gap of the host's bands was among them.", "known_error": "In 95 defects in oxides, nitrides and other crystals with wide gaps, a cell of about twice this size changed local modes by 0.5% on average and 2.6% at most, but for one that relaxed otherwise. A 2×2×2 k-mesh changed those of about 120 defects by 0.2% on average and 3% at most. Harder PAW files at 950 eV changed 115 defects' modes by 0.5% on average and 7% at most. Moving every atom changed three defects' by at most 0.2%. A mode near a band's edge can count as local in one cell and not in another, and one can be missed if it's weakly localised, above all in a gap, or if it lies mostly on a displaced neighbour. Under 1,000 cm⁻¹ HSE06's values, which come from its forces, are now and then rough. ", "definitions": "A local mode here lies outside the perfect crystal's phonon bands (over 1% above their top, or in a gap and 2.5% clear of them), and has at least 30% of its kinetic energy on the light atoms and their neighbours. The defect's other atoms may have modes of their own, which are given apart, and only where they were calculated and lie over 2% above the bands. The point group is that of the atoms within about 3 Å of the defect, to 0.05 Å. Modes that it makes degenerate are given as one, at their mean, since the cell's shape and its k-points can split them, and can lower the point group too. Wavenumbers are harmonic unless they're called anharmonic, and are for each element's commonest isotope. Whether a mode shows in infrared absorption or Raman scattering isn't calculated. A light atom's force constants and own wavenumbers are with every other atom held, along its three principal axes, and aren't lines of a spectrum. Its quartiles are those of the wavenumbers among which its kinetic energy along that axis is shared once all atoms move. Inside the host's bands these are rough, since they rest mostly on the perfect crystal's force constants, and are no sharp lines. A small v is a vacancy.", "structure_in_r²SCAN": {"shape": "One C lies 0.76 Å from a 4-fold site of O, with 1 C at 1.44 Å and 3 Al at 1.93 to 2.05 Å. One C lies 0.58 Å from a 4-fold site of O, with 1 C at 1.44 Å and 4 Al at 1.95 to 2.34 Å. Those two atoms are 1.44 Å apart.", "point_group": "C1", "atoms_Å": {"C#1": "0.000 0.000 0.000", "C#2": "-0.364 -0.821 -1.124", "Al#3": "1.233 -1.471 -0.170", "Al#4": "-1.315 0.290 -2.421", "Al#5": "-1.373 0.138 1.409", "Al#6": "-1.310 -2.576 -0.661", "Al#7": "1.124 1.496 -0.845", "Al#8": "1.165 -1.101 -2.871"}, "largest_force_left_eV/Å": 0.006}, "electrons_in_r²SCAN": {"net_spin_μB": 2, "moments_in_the_atoms'_spheres_μB": {"C#1": 0.43, "C#2": 0.37}, "least_gap_within_one_spin_at_the_k_point_eV": 3.01, "energies_of_other_net_spins_above_it_unrelaxed_eV": {"0 μB, with every electron paired (opposed spins weren't tried, and may lie lower)": 0.65, "4 μB": 6.47}}, "top_of_the_host's_phonon_bands_in_r²SCAN": "877 cm⁻¹, from the force constants of a perfect cell of 190 sites. Those lack the long-range field of the longest longitudinal optical waves, which may lie higher, or in a gap. Without that field a gap among the optical bands can also close, and a mode in it then isn't listed.", "local_modes": [{"r²SCAN_wavenumber_cm⁻¹": 1183, "degeneracy": 1, "lies": "35% above the host's phonon bands", "motion": "It mainly stretches C#1–C#2.", "shares_of_its_kinetic_energy": {"C#2": 0.51, "C#1": 0.47}, "moves_for_a_longest_of_1": {"C#1": "0.13 0.58 0.76", "C#2": "-0.37 -0.46 -0.81", "Al#3": "0.06 -0.04 0.02"}, "changes_of_bonds_with_those_moves": {"C#1–C#2": 1.94, "C#2–Al#4": -0.49, "C#2–Al#3": 0.61, "C#2–Al#6": -0.4, "C#2–Al#8": -0.43, "C#1–Al#3": 0.5, "C#1–Al#5": -0.53, "C#1–Al#7": -0.2}, "direction_of_C#2's_move": "36° from the c axis", "isotopes_in_r²SCAN": [{"change": "¹³C in place of ¹²C at C#2 and C#1", "wavenumber_cm⁻¹": 1137, "shift_cm⁻¹": -45.8}], "by_method_cm⁻¹": {"r²SCAN": 1183, "HSE06": 1233, "PBEsol": 1203, "RPBE": 1186}, "methods'_range_as_%_of_their_mean": 4.2}], "light_atoms_in_r²SCAN": [{"atom": "C#2", "neighbours_Å": {"C#1": 1.439, "Al#4": 1.954, "Al#3": 1.971, "Al#6": 2.047, "Al#8": 2.338}, "principal_axes": [{"axis": "-0.50 -0.20 -0.84", "force_constant_eV/Å²": 36.9, "own_wavenumber_cm⁻¹": 914, "quartiles_cm⁻¹": [420, 880, 1180]}, {"axis": "0.19 -0.97 0.12", "force_constant_eV/Å²": 25.0, "own_wavenumber_cm⁻¹": 752, "quartiles_cm⁻¹": [550, 810, 880]}, {"axis": "0.84 0.10 -0.53", "force_constant_eV/Å²": 13.9, "own_wavenumber_cm⁻¹": 561, "quartiles_cm⁻¹": [440, 550, 670]}]}, {"atom": "C#1", "neighbours_Å": {"C#2": 1.439, "Al#3": 1.927, "Al#5": 1.972, "Al#7": 2.053}, "principal_axes": [{"axis": "-0.12 0.62 0.77", "force_constant_eV/Å²": 34.8, "own_wavenumber_cm⁻¹": 888, "quartiles_cm⁻¹": [350, 850, 1180]}, {"axis": "0.92 0.36 -0.14", "force_constant_eV/Å²": 21.5, "own_wavenumber_cm⁻¹": 699, "quartiles_cm⁻¹": [490, 780, 800]}, {"axis": "-0.37 0.70 -0.62", "force_constant_eV/Å²": 17.3, "own_wavenumber_cm⁻¹": 625, "quartiles_cm⁻¹": [490, 670, 720]}]}], "bonds_by_method_Å": {"C#1–C#2": {"r²SCAN": 1.439, "HSE06": 1.428, "PBEsol": 1.435, "RPBE": 1.442}}, "host_crystal": {"primitive_cell_Å": ["-4.7596 0.0000 0.0000", "2.3798 -4.1219 0.0000", "-2.3798 1.3740 4.3321"], "supercell_matrices": {"80 sites": [[-2, -2, 0], [-2, 0, 0], [0, 0, -2]]}}, "run_times": ["r²SCAN relaxation, force constants and local modes, in VASP, in the small cell (80 atoms): 3,419 s on 16 vCPUs (AMD EPYC).", "HSE06 relaxation and displacements, in VASP, in the small cell (80 atoms): 1,268 s on 32 vCPUs (Intel Xeon).", "PBEsol relaxation and displacements, in VASP, in the small cell (80 atoms): 461 s on 16 vCPUs (AMD EPYC).", "RPBE relaxation and displacements, in VASP, in the small cell (80 atoms): 387 s on 16 vCPUs (Intel Xeon).", "r²SCAN single point at another spin, in VASP, in the small cell, 2 runs (80 atoms): 116 to 118 s each on 16 vCPUs (AMD EPYC)."]}